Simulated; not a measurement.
{"series": "Ordered monolayers: R = 11-hydroxyundecyl; bare Au(111); 3.92 molecules per nm²", "what_changes": "the head", "about": "These values are gathered from the members' own records, and the series may have further members that aren't given here. A pair of members is compared in the methods that have both. The methods disagree on it if two put it in opposite orders, each by more than any stated margin, and it's otherwise too close to tell if one is within that margin. Signs are counted likewise. A percentage is null where the mean size is within the margin. Agreement between methods doesn't show that they're right.", "quantities": [{"quantity": "the energy of the equation, per molecule, in eV", "methods_and_checks": ["Plane-wave PAW DFT in VASP 6.6.1, at 0 K with no vibrations. rev-vdW-DF2 relaxed the structures, and r²SCAN+rVV10, optB88-vdW and BEEF-vdW are single points on those. These calculations missed our marks against measured monolayers, as their changes of work function are off by 69 to 87%, mostly too negative, and their energies are unchecked. A second, harder search of 55 random layers found a packing over 0.1 eV lower for 3 of them, by up to 0.3 eV (16%). It moved their changes of work function, which depend strongly on the packing, by about 0.14 eV (12%) on average, and by up to 1.6 eV."], "members": [{"member": "R–COOH → RCOO* + ½ H₂", "rev-vdW-DF2": -0.73, "r²SCAN+rVV10": -0.86, "optB88-vdW": -1.18, "BEEF-vdW": -0.07}, {"member": "R–PO(OH)₂ → RPO₃H* + ½ H₂", "rev-vdW-DF2": -1.31, "r²SCAN+rVV10": -1.47, "optB88-vdW": -1.79, "BEEF-vdW": -0.7}, {"member": "R–SH → RS* + ½ H₂", "rev-vdW-DF2": -1.47, "r²SCAN+rVV10": -1.57, "optB88-vdW": -1.81, "BEEF-vdW": -0.77}], "agreement": {"margin": 0.1, "all methods": {"on_each_member's_sign": {"agree": 2, "disagree": 0, "too_close_to_tell": 1}, "on_each_pair's_order": {"agree": 2, "disagree": 0, "too_close_to_tell": 1}}, "r²SCAN+rVV10 against rev-vdW-DF2": {"on_each_member's_sign": {"agree": 3, "disagree": 0}, "on_each_pair's_order": {"agree": 2, "disagree": 0, "too_close_to_tell": 1}, "mean_difference": -0.13, "mean_absolute_difference_as_percent_of_the_mean_size": 11.1, "mean_absolute_difference_in_changes_between_members_as_percent_of_their_mean_size": 8.1}, "optB88-vdW against rev-vdW-DF2": {"on_each_member's_sign": {"agree": 3, "disagree": 0}, "on_each_pair's_order": {"agree": 2, "disagree": 0, "too_close_to_tell": 1}, "mean_difference": -0.423, "mean_absolute_difference_as_percent_of_the_mean_size": 36.2, "mean_absolute_difference_in_changes_between_members_as_percent_of_their_mean_size": 18.9}, "BEEF-vdW against rev-vdW-DF2": {"on_each_member's_sign": {"agree": 2, "disagree": 0, "too_close_to_tell": 1}, "on_each_pair's_order": {"agree": 2, "disagree": 0, "too_close_to_tell": 1}, "mean_difference": 0.657, "mean_absolute_difference_as_percent_of_the_mean_size": 56.1, "mean_absolute_difference_in_changes_between_members_as_percent_of_their_mean_size": 12.2}}}, {"quantity": "the change of work function, in eV", "methods_and_checks": ["Plane-wave PAW DFT in VASP 6.6.1, at 0 K with no vibrations. rev-vdW-DF2 relaxed the structures, and r²SCAN+rVV10, optB88-vdW and BEEF-vdW are single points on those. These calculations missed our marks against measured monolayers, as their changes of work function are off by 69 to 87%, mostly too negative, and their energies are unchecked. A second, harder search of 55 random layers found a packing over 0.1 eV lower for 3 of them, by up to 0.3 eV (16%). It moved their changes of work function, which depend strongly on the packing, by about 0.14 eV (12%) on average, and by up to 1.6 eV."], "members": [{"member": "R–COOH → RCOO* + ½ H₂", "rev-vdW-DF2": -0.36, "r²SCAN+rVV10": -0.24, "optB88-vdW": -0.29, "BEEF-vdW": -0.13}, {"member": "R–PO(OH)₂ → RPO₃H* + ½ H₂", "rev-vdW-DF2": 0.14, "r²SCAN+rVV10": 0.28, "optB88-vdW": 0.17, "BEEF-vdW": 0.36}, {"member": "R–SH → RS* + ½ H₂", "rev-vdW-DF2": -1.19, "r²SCAN+rVV10": -1.1, "optB88-vdW": -1.16, "BEEF-vdW": -0.97}], "agreement": {"margin": 0.3, "all methods": {"on_each_member's_sign": {"agree": 1, "disagree": 0, "too_close_to_tell": 2}, "on_each_pair's_order": {"agree": 3, "disagree": 0}}, "r²SCAN+rVV10 against rev-vdW-DF2": {"on_each_member's_sign": {"agree": 1, "disagree": 0, "too_close_to_tell": 2}, "on_each_pair's_order": {"agree": 3, "disagree": 0}, "mean_difference": 0.117, "mean_absolute_difference_as_percent_of_the_mean_size": 20.7, "mean_absolute_difference_in_changes_between_members_as_percent_of_their_mean_size": 3.8}, "optB88-vdW against rev-vdW-DF2": {"on_each_member's_sign": {"agree": 1, "disagree": 0, "too_close_to_tell": 2}, "on_each_pair's_order": {"agree": 3, "disagree": 0}, "mean_difference": 0.0433, "mean_absolute_difference_as_percent_of_the_mean_size": 7.7, "mean_absolute_difference_in_changes_between_members_as_percent_of_their_mean_size": 3.0}, "BEEF-vdW against rev-vdW-DF2": {"on_each_member's_sign": {"agree": 1, "disagree": 0, "too_close_to_tell": 2}, "on_each_pair's_order": {"agree": 3, "disagree": 0}, "mean_difference": 0.223, "mean_absolute_difference_as_percent_of_the_mean_size": 39.6, "mean_absolute_difference_in_changes_between_members_as_percent_of_their_mean_size": 0.8}}}]}